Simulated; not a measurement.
{"formula": "Sr2PdCmO6", "space_group": "P2_1/c", "property": "magnetic ground state among collinear orders", "method": {"name": "r²SCAN", "program": "dft", "known_error": "On compounds of Ce, Yb and the actinides in our tests, it told rightly whether a magnet has a net moment or is an antiferromagnet in 29 of 41, and gave moments to 30 of 43 that have no magnetic order."}, "notes": ["The moments are spins alone, and a site's is that within a sphere whose radius is about 0.4 of its atom's shortest bond.", "A label such as O1 counts that element's sites, in the structure's order.", "The values with spin–orbit coupling rest on a further run, with no atom moved and the spins started along c. All the others leave it out.", "The polarisation is averaged over about 0.1 eV.", "Nearly all the compounds of Cm from which the hull is built are copies of like elements' compounds, so a missing competing phase is likelier than usual.", "Without a U, r²SCAN can turn an insulating oxide or halide with moments into a metal.", "r²SCAN can choose the wrong magnetic order in a metal."], "caution": "Some of these results are doubtful; see the notes after them.", "values": {"magnetic_order": "ferromagnetic", "kind_of_order_is_decided_in_this_method": true, "net_moment_μB_per_formula_unit": 6.0, "magnetisation_T": 0.5, "site_moments_μB": {"Pd": 0.1, "Cm": 5.56, "O1": -0.04, "O2": -0.04, "O3": -0.07}, "spin_polarisation_at_fermi_level_percent": 100, "whole_band_gap_of_the_insulating_spin_eV": 2.13, "with_spin_orbit": {"sizes_of_spin_moments_μB": {"Cm": 5.31}, "net_spin_moment_μB_per_formula_unit": 5.83}, "without_it_on_the_same_k_points": {"sizes_of_spin_moments_μB": {"Cm": 5.56}, "net_spin_moment_μB_per_formula_unit": 6.0}, "list_of_orders": [{"order": "parallel spins", "energy_meV_per_magnetic_atom": 0}, {"order": "spins opposed in half of the Cm–Cm pairs at 5.77 Å and 3/4 at 5.83 Å", "energy_meV_per_magnetic_atom": 14.4}, {"order": "spins opposed in all of the Cm–Cm pairs at 5.77 Å and half at 5.83 Å", "energy_meV_per_magnetic_atom": 21}, {"order": "spins opposed in half of the Cm–Cm pairs at 5.77 Å and 1/4 at 5.83 Å", "energy_meV_per_magnetic_atom": 48}]}, "structure": {"cell": {"a": 5.839, "b": 5.831, "c": 9.952, "beta": 125.1}, "sites": [["Sr", "4e", 0.2384, 0.0334, 0.7472], ["Pd", "2a", 0, 0, 0], ["Cm", "2d", 0.5, 0, 0.5], ["O", "4e", 0.1656, 0.227, 0.4609], ["O", "4e", 0.2308, 0.7076, 0.4598], ["O", "4e", 0.3159, 0.017, 0.2396]], "relaxed_in": "r²SCAN", "starting_structure": "a guess, made by putting other elements into another crystal's structure, with its cell estimated from like compounds, by learned potentials and a fit to DFT's volumes"}, "ground_state": {"method": "r²SCAN", "program": "dft", "energy_above_hull_meV_per_atom": 20}, "notes_on_the_results": {"notes": ["By their coarse meshes of k-points, the list's energies can be several meV off.", "This is the lowest state found from nine collinear starts. The list's distances and energies, per Cm, are from rougher runs with fewer k-points, on the structure relaxed from parallel spins. With the two compared states relaxed and with the full k-points, the best other state lies 18.4 meV per Cm higher. The list leaves out further states, from +55 up.", "It is a half-metal, with its gap in the minority spin."]}}